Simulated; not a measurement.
{"property": "how strain changes a point defect's energies", "host": "fluorite-type CaF2", "formula": "CaF2", "defect": "La on a site of Ca paired with an interstitial H", "symbol": "La_Ca–H_i", "method": "Plane-wave PAW DFT, in a supercell of 120 sites with one k-point away from Γ, Gaussian smearing of 0.01 eV and no symmetry, at 0 K and without vibrations, dispersion or spin–orbit coupling. Each charge starts from its own lowest site, structure and spin, which a search of many sites, rebonded shapes and random moves had found in r²SCAN and HSE06, without strain and with an older build. HSE06 relaxed the atoms to 0.005 eV/Å without strain, and to 0.01 at each strain of the series. DD-r²SCAN and r²SCAN each moved the atoms again, without strain. Each method has its own lattice and elastic constants, and its cutoff's middle is 510 eV in HSE06, 570 eV in DD-r²SCAN and 570 eV in r²SCAN. DD-r²SCAN is a dielectric-dependent global hybrid on r²SCAN, whose 45.6% of exact exchange is the inverse of r²SCAN's optical permittivity. G₀W₀ gives only the slope of the host's gap, on r²SCAN's orbitals and lattice and among 4×4×4 k-points. Each relaxed cell was searched for lower electronic states. A strained one starts from the unstrained structure and magnetic order, so another form may come lower under strain. Dipoles come from the stress less the perfect supercell's, averaged over the defect's own symmetry.", "known_error": "Against measurements, and as a share of their mean size, HSE06 missed the volumes of 12 dopants in Si, Ge, GaAs and diamond by 20% on average, the pressure shifts of 16 levels in Si, Ge, GaAs and InP by 19%, and the traceless dipoles of 6 defects in Si and diamond by 26%, with every clear sign right. Most of those levels' shifts are largely the band's own. No other host was checked, and so no oxide or nitride.", "definitions": "Strain and stress are positive in tension. The conventional cell's a lies along x and its b in the plane of x and y, and tensors are listed as xx, yy, zz, yz, xz and xy. The elastic dipole is minus the formation energy's slope in the strain, with the atoms' chemical potentials fixed. The relaxation volume is that energy's slope in the pressure, where 1 Å³ is 6.24 meV/GPa. It's the crystal's change of volume at a fixed number of sites. An atom's listed neighbours are only its nearest, and may leave out bonds that are over about a tenth longer. Under biaxial strain the crystal is a film on the named plane with a free face, and under uniaxial stress a bar along the named direction with free sides, both by linear elasticity. Slopes are for the printed orientation under each equivalent plane or direction. The series takes at each sign the one that lowers the energy most, as if the defect could turn.", "notes": ["By the search it can also take the charge -2, -1 and +2, at which it wasn't strained."], "host_crystal": {"space_group": "Fm-3m", "a_b_c_Å": {"HSE06": [5.468, 5.468, 5.468], "DD-r²SCAN": [5.404, 5.404, 5.404], "r²SCAN": [5.438, 5.438, 5.438]}, "volume_per_atom_Å3": {"HSE06": 13.62, "DD-r²SCAN": 13.15, "r²SCAN": 13.4}, "bulk_modulus_GPa": {"HSE06": 83, "DD-r²SCAN": 95, "r²SCAN": 89}, "elastic_constants_in_HSE06_GPa": {"C11": 165, "C12": 43, "C44": 32}, "band_gap_eV": {"HSE06": 9.34, "DD-r²SCAN": 12.89, "r²SCAN": 8.03}, "gap_under_pressure_meV_per_GPa": {"HSE06": 76.0, "DD-r²SCAN": 70.9, "r²SCAN": 67.1, "G₀W₀": 65.9}}, "states": [{"charge": 0, "net_spin_μB": 0, "structure_in_HSE06": {"point_group_within_0.1_Å": "4mm", "in_words": "One La has 1 H at 2.30 Å and 8 F at 2.41 to 2.48 Å, and lies 0.18 Å from a site of Ca, which in the perfect crystal has 8 neighbours at a mean 2.37 Å. One H lies between the sites, with 1 La at 2.30 Å, 4 F at 2.42 to 2.43 Å, 4 F at 2.62 Å and 4 Ca at 2.69 to 2.70 Å.", "nearest_atoms_Å": ["La 0.00 1.15 0.00", "H 0.00 -1.15 0.00", "F 1.50 0.02 1.50", "F -1.50 0.02 -1.50", "F -1.50 0.02 1.50", "F 1.51 0.02 -1.50", "F -1.37 2.69 1.37", "F 1.38 2.69 1.38", "F -1.37 2.69 -1.38", "F 1.38 2.69 -1.37", "F -1.41 -2.84 1.42", "F 1.42 -2.83 1.42", "F 1.42 -2.83 -1.42", "F -1.41 -2.84 -1.42", "Ca -2.68 -1.45 0.00", "Ca 0.00 -1.45 -2.68", "Ca 0.00 -1.45 2.69", "Ca 2.69 -1.45 0.00"]}, "Bader_charges_and_volumes_in_HSE06": "La +2.32 e and 17.3 Å³; H -0.64 e and 8.8 Å³; the perfect host's Ca +1.71 e and 11.4 Å³; the perfect host's F -0.86 e and 14.6 Å³", "elastic_dipole_eV": {"HSE06": [7.2, 5.7, 7.2, 0.0, 0.0, 0.0], "DD-r²SCAN": [8.4, 6.6, 8.4, 0.0, 0.0, 0.0], "r²SCAN": [7.9, 6.2, 7.9, 0.0, 0.0, 0.0]}, "relaxation_volume_Å3": {"HSE06": 12.9, "DD-r²SCAN": 13.2, "r²SCAN": 13.2}, "slopes_of_the_formation_energy": {"meV_per_%_of_biaxial_strain": {"(0 0 1), (1 0 0)": {"HSE06": -91, "DD-r²SCAN": -102, "r²SCAN": -97}, "(0 1 0)": {"HSE06": -115, "DD-r²SCAN": -131, "r²SCAN": -123}}, "meV_per_%_of_strain_under_uniaxial_stress": {"[1 1 0], [1 -1 0], [0 1 1], [0 1 -1]": {"HSE06": -24, "DD-r²SCAN": -28, "r²SCAN": -26}, "[1 0 -1], [1 0 1]": {"HSE06": -30, "DD-r²SCAN": -36, "r²SCAN": -33}}}}], "agreement_of_the_methods": "Each of the defect's volumes and slopes has 3 methods. Of the 5 that aren't close to zero, they agree on every sign, and their range is a median 12% of the largest size.", "series_in_HSE06": {"hydrostatic_pressure": {"volume_change_%": [-1.5, 0.0, 1.5], "pressure_GPa": [1.3, 0.0, -1.21], "band_gap_eV": [9.437, 9.341, 9.246], "charge_0": {"change_in_formation_energy_meV": [103, 0, -98], "mean_distance_from_La_to_its_1_nearest_H_Å": [2.295, 2.302, 2.308], "mean_distance_from_H_to_its_1_nearest_La_Å": [2.295, 2.302, 2.308]}}, "biaxial_strain_on_(0 0 1)_unless_another_is_named": {"strain_%": [-2.0, -1.0, 0.0, 1.0, 2.0], "stress_GPa": [-3.94, -1.91, 0.0, 1.8, 3.49], "volume_change_per_unit_strain": 1.48, "band_gap_eV": [9.45, 9.402, 9.341, 9.188, 9.03], "charge_0": {"plane": ["(0 0 1)", "(0 0 1)", null, "(0 1 0)", "(0 1 0)"], "change_in_formation_energy_meV": [178, 90, 0, -113, -224], "mean_distance_from_La_to_its_1_nearest_H_Å": [2.275, 2.288, 2.302, 2.293, 2.285], "mean_distance_from_H_to_its_1_nearest_La_Å": [2.275, 2.288, 2.302, 2.293, 2.285]}}, "uniaxial_stress_along_[1 1 0]_unless_another_is_named": {"strain_%": [-1.0, 0.0, 1.0], "stress_GPa": [-0.98, 0.0, 0.94], "volume_change_per_unit_strain": 0.38, "band_gap_eV": [9.358, 9.341, 9.302], "charge_0": {"direction": ["[1 1 0]", null, "[1 0 -1]"], "change_in_formation_energy_meV": [25, 0, -28], "mean_distance_from_La_to_its_1_nearest_H_Å": [2.298, 2.302, 2.299], "mean_distance_from_H_to_its_1_nearest_La_Å": [2.298, 2.302, 2.299]}}}, "run_times": ["HSE06 relaxation and search for lower states of the perfect supercell, in the DFT code (120 atoms): 22 s on one H200.", "HSE06 relaxation and search for lower states, in the DFT code (121 atoms): 31 s on one H100.", "HSE06 relaxations and searches for lower states under strain of the perfect supercell, in the DFT code, 5 runs (120 atoms): 42 to 66 s each on one H200.", "HSE06 relaxations and searches for lower states under strain, in the DFT code (121 atoms): 178 s on one H100.", "DD-r²SCAN relaxation and search for lower states of the perfect supercell, in the DFT code (120 atoms): 37 s on one H200.", "DD-r²SCAN relaxation and search for lower states, in the DFT code (121 atoms): 36 s on one H100.", "r²SCAN relaxation and search for lower states of the perfect supercell, in the DFT code (120 atoms): 142 s on 8 vCPUs (AMD EPYC).", "r²SCAN relaxation and search for lower states, in the DFT code (121 atoms): 167 s on 8 vCPUs (AMD EPYC 9755)."]}